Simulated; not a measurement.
{"formula": "CsGaTiO4", "space_group": "Cm", "property": "orbital make-up of the electronic states", "method": {"name": "r²SCAN, with Löwdin's projections of the states", "program": "our DFT code", "known_error": "In our tests on 61 crystals, our DFT code and VASP agreed within 0.05 eV on a centre and 1 point on a share nine times in ten, but another choice of orbitals often changes a share by 10 to 60% of itself, and typically moves a centre by 0.1 eV, or by 0.3 for an early metal's d and 0.7 for a metal's p."}, "notes": ["Our DFT code projects the states on free atoms' orbitals, made orthogonal by Löwdin's method, and our own script averages over energy, so counts and shares are approximate.", "A shell's centre is the mean energy of the middle 80% of its filled states, over all its element's atoms, and its marks are the means around their 10% and 90% points. Its count includes its share of the bonds, so a formally empty shell has one too.", "What a shell has below the lowest energy that is counted, as in the 2s bands of N, O and F, is left out, so its count can be short.", "Energies are from the valence-band top, and states are counted down to −12 eV, or −17 for Cs 5p and Ga 4s. A shell may have gaps between its marks, so its centre is a mean and needn't be a level. Weight in a distant band can pull a mark far out, and the centre too.", "The shares of the highest filled and the lowest empty state are means over any states that are degenerate with them. Those within 0.3 eV can differ, since a flatter band nearby can outweigh that state.", "The rest of the states lies in shells that aren't named, such as most elements' outer s, or in no orbital, as between the atoms. Most metals' empty p shells aren't projected on, so their neighbours' counts and shares take in part of that weight.", "The empty d shell of Cs isn't projected on, so the other atoms' shares take in part of that weight.", "These states are calculated without spin–orbit coupling, which would split Cs 5p.", "The remaining notes are on the crystal's structure and ground state.", "In a wide-gap oxide of Ti, V, Nb, Ta, Mo or W, the gap in r²SCAN is typically 0 to 15% below the measured edge of absorption, by our tests."], "caution": "The crystal's structure or ground state is in some doubt; see the notes after the results.", "values": {"filled_shells": {"Cs 5p": {"electrons_per_atom": 5.9, "centre_eV": -6.3, "lower_mark_eV": -6.4, "upper_mark_eV": -5.9}, "Ga 4s": {"electrons_per_atom": 0.4, "centre_eV": -5.11, "lower_mark_eV": -5.6, "upper_mark_eV": -4.2}, "Ga 4p": {"electrons_per_atom": 0.8, "centre_eV": -2.92, "lower_mark_eV": -5.4, "upper_mark_eV": -1.2}, "Ti 3d": {"electrons_per_atom": 2.1, "centre_eV": -2.48, "lower_mark_eV": -3.8, "upper_mark_eV": -1.4}, "O 2p": {"electrons_per_atom": 5.0, "centre_eV": -1.72, "lower_mark_eV": -3.8, "upper_mark_eV": -0.4}}, "shares_within_0.3_eV_of_the_valence_band_top_percent": {"O 2p": 94, "Ga 4p": 2, "Ti 3d": 1, "the rest": 3}, "shares_within_0.3_eV_of_the_conduction_band_bottom_percent": {"Ti 3d": 80, "O 2p": 12, "Ga 4p": 2, "Ga 4s": 1, "the rest": 5}, "shares_of_the_highest_filled_state_percent": {"O 2p": 95, "Ga 4p": 1, "Ti 3d": 1, "the rest": 3}, "shares_of_the_lowest_empty_state_percent": {"Ti 3d": 82, "O 2p": 10, "Ga 4s": 2, "Ga 4p": 1, "the rest": 4}}, "structure": {"cell": {"a": 11.415, "b": 9.436, "c": 5.694, "beta": 120.33}, "sites": [["Cs", "2a", 0, 0, 0], ["Cs", "2a", 0.4207, 0, 0.9087], ["Ga", "4b", 0.1251, 0.312, 0.6321], ["Ti", "4b", 0.293, 0.3073, 0.3043], ["O", "2a", 0.6005, 0, 0.6004], ["O", "2a", 0.7798, 0, 0.2951], ["O", "4b", 0.171, 0.2374, 0.3896], ["O", "4b", 0.2551, 0.2468, 0.9726], ["O", "4b", 0.4624, 0.2635, 0.5661]], "relaxed_in": "r²SCAN", "starting_structure": "a guess, made by putting other elements into another crystal's structure, and relaxing or resizing it with learned potentials"}, "ground_state": {"method": "r²SCAN", "program": "our DFT code", "energy_above_hull_meV_per_atom": 0, "magnetic_order": "none"}, "notes_on_the_results": {"notes": ["The highest energy at which Cs 5p holds most of the states is −6.12 eV, and the next band begins 0.55 eV above that.", "The remaining notes are on the crystal's structure and ground state.", "The crystal's relaxation moved far from the starting structure."]}, "run_times": {"this_property": ["Our DFT code, r²SCAN single point with density of states (14 atoms, 80 k-points, 704-point k-mesh for the density of states): 81 s on 16 vCPUs (Intel Xeon)."]}}